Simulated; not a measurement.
{"property": "migration barrier, by several methods", "host": "C", "host_structure": "diamond-cubic", "defect": "interstitial Mn", "charge": 1, "unpaired_electrons": 0, "definition": "The highest point of the lowest path that was found on which the guest can travel without end in at least one direction, counted from the defect's lowest form (a form is a relaxed local minimum), at a fixed charge and spin. As for diffusion in equilibrium, the path needn't pass through that form, though a guest that starts there has to get out of it first. The guest may take a host atom's site while that atom stays beside it (within 3.3 Å for the lowest form, unless the path has a lower one, and about 4.7 Å on the way, or 0.3 Å more in the larger cell). It leaves out the energy to form the defect, and any trapping at others. That path is r²SCAN's, for travel in all three dimensions. A rough first look in r²SCAN tried the charges +3, +2, +1 and 0. This one was taken as the lowest of those over part of the gap. It needn't be the stable one at a given Fermi level.", "in_every_method": "The structures are r²SCAN's, in fixed supercells on the host's r²SCAN lattice, and the other methods' values are at those. A method shares the doubts of those that it builds on. There is no zero-point, thermal or spin–orbit term, and the two functionals have no added dispersion term. The values are for supercells with no spin polarisation, and a state with opposite moments on two parts of the defect can be lower. A charged cell has a uniform background, and no correction, which would nearly cancel in a barrier.", "check_against_measurements": "The measured barriers were of guests and vacancies, mostly in silicon, all under 2.1 eV, and none of a halogen. RPA+ and CCSD(T) came no nearer than r²SCAN. The search can miss a lower form or path, which no later method would mend, and a measured barrier can include trapping or be along a harder direction.", "methods": [{"method": "r²SCAN", "program": "dft", "how": "Plane-wave PAW DFT, on the host's r²SCAN lattice, with the supercell fixed and all atoms free. Forms were relaxed from many starts and joined by climbing-image elastic bands, in r²SCAN at 420 eV, in 128 sites with one mean-value k-point. The search then went on from its low forms and hops in 432 sites with the Γ point. In all it took 51 relaxations and 40 bands in r²SCAN. r²SCAN's barrier is from single points on the deciding structures, at 520 eV with one mean-value k-point. Those runs were made earlier, and aren't among the times below.", "known_error": "It missed 20 measured barriers in covalent semiconductors by 0.11 eV on average (at worst 0.75 too low).", "barrier_eV": 2.13}, {"method": "HSE06", "program": "dft", "how": "r²SCAN's value, plus the change from r²SCAN to HSE06 in self-consistent single points, in 128 sites at 520 eV with one mean-value k-point.", "known_error": "It missed 20 measured barriers in covalent semiconductors by 0.14 eV on average (at worst 0.76 too low).", "barrier_eV": 1.98}, {"method": "RPA+ on r²SCAN's orbitals", "program": "dft", "how": "r²SCAN's value, plus the change from r²SCAN to exact exchange with random-phase correlation and a local short-range correction, evaluated once on r²SCAN's orbitals. That is for the whole cell of 128 sites at 500 eV, without the cores' correlation, at the one k-point (½, ½, 0).", "known_error": "It missed 19 measured barriers in covalent semiconductors by 0.11 eV on average (at worst 0.78 too low). Another k-point moved its change by up to 0.24 eV in a test with a small gap, and by 0.03 or less in four others.", "barrier_eV": 1.96, "each_run_with_its_scf": ["19.7 minutes on 32 vCPUs, with 24 GiB", "19.2 minutes on 32 vCPUs, with 24 GiB"]}, {"method": "RPA+ on HSE06's orbitals", "program": "dft", "how": "HSE06's value, plus the change from HSE06 to exact exchange with random-phase correlation and a local short-range correction, evaluated once on HSE06's orbitals. That is for the whole cell of 128 sites at 500 eV, without the cores' correlation, at the one k-point (½, ½, 0).", "known_error": "It missed 20 measured barriers in covalent semiconductors by 0.11 eV on average (at worst 0.77 too low). Other k-points moved its change by up to 0.05 eV in five hops in Si and Ge.", "barrier_eV": 2.02, "each_run_with_its_scf": ["25.5 minutes on 32 vCPUs, with 30 GiB", "22.4 minutes on 32 vCPUs, with 30 GiB"]}, {"method": "CCSD(T) embedded in RPA+", "program": "dft", "how": "The value in RPA+ on HSE06's orbitals, plus the change when coupled cluster with singles, doubles and perturbative triples replaces it for 58 electrons on and around 1 Mn and 7 C, in the same cell and at the same k-point. It keeps about 8 to 11 virtual natural orbitals for each occupied one, with an MP2 correction for more. The rest of the crystal stays in RPA+.", "known_error": "It missed 20 measured barriers in covalent semiconductors by 0.11 eV on average (at worst 0.73 too low). A larger region or more virtual orbitals moved it by up to 0.03 eV in five simple closed-shell hops.", "barrier_eV": 2.25, "each_run_with_its_scf_and_rpa": ["48.8 minutes on 32 vCPUs, with 34 GiB", "46.1 minutes on 32 vCPUs, with 35 GiB"]}], "warnings_in_those_runs": {"correlation_precision": "With these settings, the correlated method runs partly below double precision."}, "structures": {"about": "r²SCAN's places in the smaller cell, in Å, of the atoms near the change, at the minimum and then at the saddle, where like atoms are paired by nearness. The saddle needn't lie beside the minimum, so the arrows needn't show a single hop, and an atom's periodic image may be nearer to the guest than the place that is shown. A star marks CCSD(T)'s region.", "unit_cell_ang": [[3.56, 0.0, 0.0], [0.0, 3.56, 0.0], [0.0, 0.0, 3.56]], "supercell_ang": [[0.0, 7.12, 7.12], [7.12, 0.0, 7.12], [7.12, 7.12, 0.0]], "atoms": ["Mn* 0.00 0.00 0.00 → -0.10 0.66 0.39", "C* 1.16 1.07 0.78 → 1.40 0.82 0.90", "C* 0.21 1.88 0.04 → 0.03 2.16 -0.14", "C* 0.99 -1.02 -1.01 → 0.91 -0.96 -0.94", "C* -1.08 0.77 -1.15 → -1.00 0.71 -1.15", "C* -0.81 -1.16 1.06 → -0.88 -1.08 0.90", "C* -0.06 -0.23 1.88 → -0.07 -0.23 1.93", "C* -1.90 0.02 -0.21 → -1.84 -0.10 -0.13", "C 1.96 0.01 -0.06 → 1.96 -0.08 -0.06", "C -0.02 -0.07 -1.97 → 0.01 -0.10 -1.90", "C 0.05 -1.98 0.00 → 0.04 -1.88 -0.04", "C -0.81 2.63 0.85 → -0.86 2.72 0.83", "C -1.72 1.70 1.70 → -1.73 1.68 1.70", "C -0.86 0.79 2.64 → -0.88 0.78 2.67", "C -2.65 0.84 0.80 → -2.66 0.81 0.81", "C 1.89 1.74 1.79 → 1.96 1.74 1.78", "C 0.96 2.64 -0.98 → 0.97 2.73 -1.01", "C 0.96 -0.98 2.65 → 0.95 -1.00 2.65", "C -2.67 -0.99 -0.97 → -2.66 -1.00 -0.97", "C -1.77 1.77 -1.89 → -1.77 1.72 -1.88", "C 0.92 0.83 -2.75 → 0.92 0.82 -2.74", "C 2.74 -0.95 0.84 → 2.77 -1.00 0.84", "C -0.85 -2.76 -0.94 → -0.85 -2.75 -0.95", "C 2.76 0.84 -0.98 → 2.76 0.83 -0.97", "C 0.97 -2.78 0.85 → 0.94 -2.76 0.84", "C -0.87 -0.99 -2.77 → -0.84 -1.00 -2.77", "C 1.83 1.72 -1.86 → 1.82 1.72 -1.84", "C 0.94 2.61 2.63 → 0.95 2.59 2.61", "C 1.84 -1.85 1.72 → 1.83 -1.86 1.72", "C -1.74 -1.86 -1.84 → -1.74 -1.87 -1.85", "C -1.80 -1.91 1.75 → -1.78 -1.89 1.74", "C 0.05 3.51 1.74 → 0.06 3.52 1.74", "C 1.84 -1.87 -1.86 → 1.82 -1.84 -1.83", "C 0.05 1.70 3.50 → 0.05 1.70 3.50"]}, "run_times": ["r²SCAN single point, in the DFT code, 2 runs (129 atoms): 10 s each on 16 vCPUs (AMD EPYC).", "HSE06 single point, in the DFT code, 2 runs (129 atoms): 39 to 40 s each on 16 vCPUs (AMD EPYC).", "RPA+ single point on r²SCAN's orbitals, in the DFT code, 2 runs (129 atoms): 1,153 to 1,181 s each on 32 vCPUs (AMD EPYC).", "RPA+ single point on HSE06's orbitals, in the DFT code, 2 runs (129 atoms): 1,346 to 1,533 s each on 32 vCPUs (AMD EPYC).", "CCSD(T) within RPA+ single point on HSE06's orbitals, in the DFT code, 2 runs (129 atoms): 2,769 to 2,927 s each on 32 vCPUs (AMD EPYC)."]}